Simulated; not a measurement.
{"subject": "Segregation of Li to the Σ3 (111)[1-10] symmetric tilt boundary of Mo (bcc)", "series": ["Guests at the Σ3 (111)[1-10] symmetric tilt boundary of Mo (bcc), in which the guest changes", "Li at the grain boundaries of Mo (bcc), in which the boundary changes", "Li at the Σ3 (111)[1-10] symmetric tilt boundary of bcc metals, in which the host changes"], "method": "Plane-wave PAW r²SCAN, at a cutoff of 450 eV, with no spin–orbit coupling, zero-point energy or entropy. The periodic cell has 120 sites and one guest for every 0.69 nm² of the boundary, 8.9 Å from its images. Its size is fixed, and its second boundary, whose atoms are held, is 13.9 Å away. The learned potential PET-MAD proposed forms at the boundary from 24 starts. r²SCAN relaxed 7 of those forms, mostly the likeliest to be lowest. The perfect crystal, in a cell of 128 sites, was searched likewise. The starts had the guest both on sites and in holes, and an atom that it replaces goes to the perfect crystal. One of the forms at the boundary came instead from our search for this guest's hops. The boundary has more symmetry than the whole cell, so some of the forms that were relaxed may be near copies. Only the lowest of any that match is listed. A guest beside a vacancy wasn't tried, and a large one may lie lower there. Relaxations ran to 0.015 eV/Å, looser than the program's default, on 6 k-points with a Gaussian smearing of 0.25 eV. Each energy is a single point on 30 k-points, at a smearing of 0.15 eV, with a search for lower electronic states, extrapolated to no smearing. In those the program solves a few k-points and interpolates to the rest, which isn't its default, and the search's trials take a coarser mesh. The other cells' meshes are about as dense. The other methods are such single points on r²SCAN's lowest structures, scaled to their own volume of Mo: PBEsol (300 eV, lengths × 0.9932) and RPBE (300 eV, lengths × 1.008). Neighbours are an element's atoms up to 1.25 times as far as its nearest. A segregation energy is a form's energy less that of the guest's lowest form in the perfect crystal, so a negative one means that the boundary binds it. Whether the guest would dissolve or precipitate isn't tested.", "known_errors": "In our tests on 14 cases in metals, twice the area moved the lowest segregation energy by 0.04 eV on average (6% of the mean size, and at most 0.20 eV), and the change in the work of separation by 0.05 eV on average (5% of the mean size, and at most 0.39 eV). Harder searches on other potentials found a form over 0.05 eV lower, in the bulk or at the boundary, in none of 40 random cases, and on the faces in 1 of 40.", "lab_check": "This sort missed its lab check, of segregation energies in metals. Differences between guests' enthalpies in one metal were off by 0.43 eV, or 139% of their measured size. The median of three of our higher-energy boundaries stood for a polycrystal. Ours is the lowest site's energy at 0 K, while a measurement is made hot, and averages over many sites.", "clean_boundary": {"method": "r²SCAN", "crystal": "bcc", "sigma": 3, "disorientation_deg": 60.0, "energy_J_m2": 2.026, "excess_volume_A": 0.26, "work_of_separation_J_m2": 4.41, "roomiest_hole_radius_A": 2.1, "roomiest_hole_radius_in_the_bulk_A": 1.76, "repeat_in_coincidence_cells": 1, "found_by": "A search of 2,861 trials on interatomic potentials, ranked by the learned PET-MAD, varied the grains' slide, the boundary's number of atoms and its repeat, at the crystal's composition. r²SCAN relaxed the lowest candidates, and this is the lowest of those that ended soundly, or the simplest that ties with it. Another form lies within 3% of its energy."}, "doubts": ["Some of these results are doubtful; see the notes after them."], "in_the_perfect_crystal": [{"form": "in place of Mo", "r²SCAN": {"site_without_the_guest": {"neighbours": "14 Mo at a mean 2.91 Å", "Voronoi_volume_A3": 15.6}, "guest_to_neighbours_A": {"Mo": [2.75, 2.75, 2.75, 2.75, 2.75, 2.75, 2.75, 2.75, 3.11, 3.11, 3.11, 3.11, 3.11, 3.11]}, "guest_Voronoi_volume_A3": 15.7, "largest_move_of_the_host_A": 0.04, "guest_Bader_charge_e": 0.83}}], "at_the_boundary": [{"form": "interstitial, on the plane", "r²SCAN": {"nearest_site_of_the_clean_cell_A": 1.91, "guest_to_neighbours_A": {"Mo": [2.21, 2.21, 2.59, 2.59, 2.6]}, "guest_Voronoi_volume_A3": 12.9, "largest_move_of_the_host_A": 0.3, "guest_Bader_charge_e": 0.78, "segregation_energy_eV": -0.58}}, {"form": "in place of Mo, 1.2 Å from the plane (the tightest site)", "r²SCAN": {"site_without_the_guest": {"neighbours": "10 Mo at a mean 2.77 Å", "Voronoi_volume_A3": 15.4}, "guest_to_neighbours_A": {"Mo": [2.38, 2.44, 2.58, 2.6, 2.61, 2.82, 2.89, 2.89, 2.92, 2.94]}, "guest_Voronoi_volume_A3": 14.5, "largest_move_of_the_host_A": 0.22, "guest_Bader_charge_e": 0.8, "segregation_energy_eV": -0.47}}, {"form": "in place of Mo, on the plane (the roomiest site)", "r²SCAN": {"site_without_the_guest": {"neighbours": "14 Mo at a mean 3.00 Å", "Voronoi_volume_A3": 18.1}, "guest_to_neighbours_A": {"Mo": [2.78, 2.79, 2.84, 2.84, 2.87, 2.9, 3.0, 3.03, 3.07, 3.09, 3.18, 3.21, 3.28, 3.28]}, "guest_Voronoi_volume_A3": 18.4, "largest_move_of_the_host_A": 0.06, "guest_Bader_charge_e": 0.84, "segregation_energy_eV": -0.43}}, {"form": "in place of Mo, 1.9 Å from the plane", "r²SCAN": {"site_without_the_guest": {"neighbours": "13 Mo at a mean 2.93 Å", "Voronoi_volume_A3": 17.0}, "guest_to_neighbours_A": {"Mo": [2.67, 2.67, 2.68, 2.8, 2.8, 2.81, 2.92, 3.0, 3.11, 3.19, 3.23, 3.24, 3.24]}, "guest_Voronoi_volume_A3": 17.3, "largest_move_of_the_host_A": 0.06, "guest_Bader_charge_e": 0.83, "segregation_energy_eV": -0.18}}], "lowest_form": {"segregation_energy_eV": {"r²SCAN": -0.58, "PBEsol": -0.43, "RPBE": -0.36}, "agreement": "The methods agree on the sign. In r²SCAN, PBEsol and RPBE the boundary binds the guest. They span 0.22 eV, or 38% of the largest."}, "cohesion": {"method": "The cell is parted at the weakest cut that was found for the clean boundary (others may be as weak) by 13 Å of vacuum, with a dipole correction, and relaxed. The change in the work of separation is the guest's energy on the faces less that in its lowest form at the boundary (Rice and Wang's measure), so a positive one strengthens it and a negative one embrittles it. This is ideal brittle parting, with no plasticity, and it matters only as far as the guest gathers there. r²SCAN relaxed 2 of the potential's forms on the faces.", "lab_check": "This sort passed its lab check, of the sign of a guest's effect on cohesion in metals. Most of those measurements are loose, and the size of the change is unchecked.", "with_the_guest_in_its_lowest_form_on_or_just_under_either_face": {"form": "added, 1.4 Å beyond the outermost plane of a face", "r²SCAN": {"guest_to_neighbours_A": {"Mo": [2.79, 2.96, 2.96, 2.96, 3.27, 3.27, 3.27]}, "largest_move_of_the_host_A": 0.07, "guest_Bader_charge_e": 0.86, "change_in_work_function_eV": -0.4, "segregation_energy_eV": -2.13}, "change_in_work_of_separation_eV_per_guest": {"r²SCAN": -1.56, "PBEsol": -1.62, "RPBE": -1.46}, "at_this_coverage": {"r²SCAN": {"J_m2": -0.36, "percent_of_the_clean_work": -8.2}}, "agreement": "The methods agree on the sign. In r²SCAN, PBEsol and RPBE it lowers the work of separation of the boundary. They span 0.16 eV, or 10% of the largest."}, "with_the_guest_left_where_that_cut_finds_it": "the same form"}, "structure": {"about": "The lowest form at the boundary, relaxed in r²SCAN, in Å, from the guest outwards. The boundary is normal to z.", "cell": [[8.912, 0.0, 0.0], [4.456, 7.718, 0.0], [0.0, 0.0, 27.811]], "atoms": "Li 0.00 0.00 0.00; Mo -0.04 0.10 -2.21; Mo 0.05 -0.09 2.21; Mo 0.01 -2.59 0.01; Mo -2.24 1.31 0.00; Mo 2.25 1.30 0.00; Mo 0.05 2.48 1.25; Mo 2.19 -1.19 -1.25; Mo -2.25 -1.18 -1.23; Mo -2.17 -1.37 1.23; Mo 2.25 -1.36 1.21; Mo -0.03 2.65 -1.21; Mo -0.04 -2.48 -2.90; Mo -2.20 1.20 2.90; Mo 2.30 1.20 2.90; Mo 2.21 1.41 -2.90; Mo -2.28 1.41 -2.90; Mo 0.05 -2.69 2.90; Mo 0.05 2.50 3.84; Mo 2.21 -1.19 -3.84; Mo -2.29 -1.19 -3.84; Mo -2.20 -1.39 3.84; Mo 2.30 -1.40 3.83; Mo -0.04 2.71 -3.83; Mo -0.04 0.12 -4.75; Mo 0.05 -0.10 4.75; Mo 2.19 -3.76 -1.95; Mo -2.19 3.77 1.95; Mo -2.26 -3.76 -1.94; Mo 2.28 3.77 1.96; Mo -4.41 -0.08 1.95; Mo 4.42 0.10 -1.96; Mo -4.45 -2.57 0.00; Mo 4.50 2.49 1.23; Mo 4.42 2.66 -1.23; Mo -4.49 -2.47 -2.87; Mo -4.41 -2.66 2.87; Mo -0.04 -2.46 -5.62; Mo -2.18 1.18 5.62; Mo 2.28 1.18 5.62; Mo 2.19 1.41 -5.62; Mo -2.27 1.41 -5.62; Mo 0.05 -2.68 5.62; Mo 2.19 -3.74 -4.70; Mo -2.17 3.76 4.71; Mo 4.50 2.48 3.82; Mo 4.42 2.68 -3.82; Mo -2.27 -3.74 -4.70; Mo 2.28 3.76 4.71; Mo -4.40 -0.11 4.71; Mo 4.41 0.11 -4.71; Mo 0.05 2.47 6.53; Mo 2.19 -1.17 -6.53; Mo -2.27 -1.17 -6.53; Mo -2.18 -1.40 6.53; Mo 2.28 -1.40 6.53; Mo -0.04 2.70 -6.53; Mo -0.05 0.12 -7.45; Mo 0.05 -0.11 7.45; Mo -4.50 -2.45 -5.62; Mo -4.40 -2.68 5.62; Mo 4.51 2.46 6.53; Mo 4.41 2.69 -6.53; Mo 2.18 -3.74 -7.43; Mo -2.17 3.75 7.43; Mo -2.27 -3.74 -7.43; Mo 2.28 3.75 7.43; Mo -4.40 -0.11 7.43; Mo 4.41 0.12 -7.43; Mo -0.05 -2.45 -8.35; Mo -2.17 1.17 8.35; Mo 2.29 1.17 8.35; Mo 2.18 1.41 -8.35; Mo -2.28 1.41 -8.35; Mo 0.06 -2.69 8.35; Mo 0.06 2.45 9.26; Mo 2.18 -1.16 -9.26; Mo -2.28 -1.16 -9.26; Mo -2.17 -1.41 9.26; Mo 2.29 -1.41 9.26; Mo -0.05 2.71 -9.25; Mo -4.50 -2.45 -8.35; Mo -4.40 -2.69 8.35; Mo -0.05 0.13 -10.13; Mo 0.05 -0.12 10.13; Mo 4.51 2.45 9.25; Mo 4.41 2.70 -9.25; Mo 2.18 -3.73 -10.13; Mo -2.17 3.74 10.13; Mo -2.28 -3.73 -10.13; Mo 2.28 3.74 10.13; Mo -4.40 -0.12 10.13; Mo 4.41 0.13 -10.13; Mo -0.05 -2.44 -11.06; Mo -2.17 1.16 11.07; Mo 2.29 1.16 11.07; Mo 2.18 1.42 -11.06; Mo -2.28 1.42 -11.06; Mo 0.06 -2.70 11.07; Mo -4.51 -2.44 -11.07; Mo -4.40 -2.70 11.07; Mo 2.18 -1.16 -11.99; Mo 0.05 2.45 12.00; Mo -2.28 -1.16 -11.99; Mo -2.17 -1.41 12.00; Mo 2.28 -1.41 12.00; Mo -0.05 2.70 -11.99; Mo 0.06 -0.13 12.69; Mo -0.05 0.14 -12.69; Mo 4.51 2.45 12.00; Mo 4.40 2.70 -11.99; Mo 2.17 -3.72 -12.69; Mo -2.17 3.73 12.69; Mo -2.28 -3.72 -12.69; Mo 2.29 3.73 12.69; Mo -4.40 -0.13 12.69; Mo 4.40 0.14 -12.69; Mo 0.00 -2.57 -13.90; Mo -2.22 1.29 -13.90; Mo 2.23 1.29 -13.90; Mo -4.45 -2.57 -13.90"}, "notes_on_the_results": {"doubts": ["Some forms at the boundary were set aside, since their host stayed below the clean cell's energy without the guest. So that cell isn't its own lowest form."]}, "run_times": ["relaxations with the learned potential PET-MAD, which propose the guest's sites, 3 runs (120 to 128 atoms): 66 to 91 s each on 16 vCPUs (AMD EPYC, Intel Xeon).", "r²SCAN relaxation, 18 runs (119 to 129 atoms): 150 to 3,441 s each on 8 vCPUs (AMD EPYC, AMD EPYC 9755, Intel Xeon).", "r²SCAN single point, with a search for lower electronic states, in the DFT code, 2 runs (128 atoms): 340 to 508 s each on 16 vCPUs (AMD EPYC, Intel Xeon).", "PBEsol stresses of the perfect crystal, for its lattice, in the DFT code (1 atoms): 5 s on 16 vCPUs (AMD EPYC).", "PBEsol single point, with a search for lower electronic states, in the DFT code, 2 runs (128 atoms): 144 to 286 s each on 16 vCPUs (AMD EPYC).", "RPBE stresses of the perfect crystal, for its lattice, in the DFT code (1 atoms): 4 s on 16 vCPUs (AMD EPYC).", "RPBE single point, with a search for lower electronic states, in the DFT code, 2 runs (128 atoms): 100 to 162 s each on 16 vCPUs (AMD EPYC).", "r²SCAN single point, with a search for lower electronic states, in the DFT code, 2 runs (120 atoms): 47 to 62 s each on one H200.", "r²SCAN single point, with a search for lower electronic states, in the DFT code, 8 runs (120 to 121 atoms): 39 to 82 s each on one H100.", "PBEsol single point, with a search for lower electronic states, in the DFT code, 2 runs (121 atoms): 26 to 28 s each on one H100.", "PBEsol single point, with a search for lower electronic states, in the DFT code, 2 runs (120 atoms): 24 s each on one H200.", "RPBE single point, with a search for lower electronic states, in the DFT code, 3 runs (120 to 121 atoms): 23 to 25 s each on one H100.", "RPBE single point, with a search for lower electronic states, in the DFT code (120 atoms): 23 s on one H200.", "r²SCAN relaxation, in which at least one calculation stopped for want of memory, 4 runs: 527 to 1,042 s each on 8 vCPUs (AMD EPYC, AMD EPYC 9755).", "r²SCAN relaxation (120 atoms): 19 s on one H200.", "r²SCAN relaxation, 2 runs (120 to 121 atoms): 402 to 483 s each on 16 vCPUs (AMD EPYC, AMD EPYC 9755).", "r²SCAN relaxation (120 atoms): 21 s on one H100."]}